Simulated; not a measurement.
{"material": "P6/mmm YbSi₂(10-11) on F-43m AlAs(110)", "family": "metals on semiconductors and insulators", "design": {"substrate": "AlAs", "film": "YbSi2", "fit": 1}, "method": "One abrupt interface between two stoichiometric slabs in vacuum, at 0 K, with the film strained to the substrate. Indices are on the axes of each space group's standard setting. Each crystal was relaxed beforehand in r²SCAN+rVV10 in VASP. The learned potential PET-MAD ranked its faces and endings, and with D3 chose the arrangement, and but for magnetic metals and some other magnets set the film's thinning and inner displacements and each slab's far face, which DFT holds as they are. r²SCAN+rVV10 in our DFT code (PAW, 480 eV, dipole correction) relaxed up to 6 Å on each side of the interface, and the same atoms of each slab alone, for up to three pairs of endings. The values are those of the pair with the highest work of separation less the cost of its two cuts, which is the potential's less what the bare slabs gain in DFT. Band edges are those of the unstrained bulk crystals in HSE06, plus any spin–orbit shift from r²SCAN in VASP, lined up by the atoms' potentials in each slab's middle, and followed to the interface along any field there.", "check_against_measurements": {"summary": "The barriers were compared with published measurements on 249 pairs, whatever face was measured and with a pair's two barriers related by its measured gap, and were 0.45 eV off for electrons and 0.53 for holes (root mean square), with the largest misses on wide gaps. Their differences between two substrates under one metal beat predicting none, though for electrons only narrowly without the gaps of over 5 eV, but those between two metals on one substrate didn't: they were 0.44 eV off against 0.38, though 70% of those measured at 0.2 eV or more had the right sign. The works were compared with those of 62 pairs, mostly from liquid drops on ceramics or glass and then raised by 28% (the median by which the solid metals' calculated surface energies exceed their liquids' measured surface tensions), and were 0.76 J/m² too high on average, most of all on nitrides, SiC and diamond, and their differences were worse than predicting none (1.04 against 0.54 J/m²). The dipole is unchecked. Where two metals' barriers were calculated to differ by 0.65 eV or more, the measured difference was typically a third of that, so a ranking of metals is the calculation's, and may not hold in real contacts. The 25 electron barriers that were calculated at 0.6 eV or less, with 1.5 eV or more for holes, were 0.5 eV too low on average. About a fifth of the library was added after this comparison: most of its magnets, ordered alloys and semimetals, every crystal of over 24 atoms, and those with Pr, Nd or a noble gas. Eleven electron barriers with those metals, seven of them Cr's, were then 0.77 eV off, or 0.43 without Cr on BN, which was 2.2 eV too low. Three more were stopped unfinished.", "properties": {"electron barrier": {"bar": "missed, with an error in a change of substrate of 0.63 eV, against a bar of 0.40 and 1.31 for predicting no change", "least_change_taken_as_resolved": "0.65 eV"}, "hole barrier": {"bar": "missed, with an error in a change of substrate of 0.80 eV, against a bar of 0.40 and 1.71 for predicting no change", "least_change_taken_as_resolved": "0.8 eV"}}, "failed": {"a barrier's change between two metals on one substrate": "an error of 0.44 eV, against a bar of 0.40 and 0.38 for predicting no change", "work of separation": "an error in a change of 1.04 J/m², against a bar of 0.45 and 0.54 for predicting no change"}}, "warnings": ["Nothing tests how far the two crystals would react in time, or whether this interface could be grown. Other faces, endings or oxygen contents can give very different values."], "caution": "Some of these results are doubtful; see the notes after them.", "substrate": {"formula": "AlAs", "space_group": "F-43m", "lattice_lengths_A": [5.667, 5.667, 5.667], "face": "(110)", "cells_in_the_ending": 1, "outer_planes_before_relaxing": "AlAs, AlAs at 2.0 Å", "on_the_relaxed_bare_face": "each element's outermost atom lies at a depth of 0.0 Å for As and 0.7 Å for Al", "hse06_gap_eV": 1.98, "r2scan_rvv10_gap_without_spin_orbit_coupling_eV": 1.76, "spin_orbit_coupling_included": true, "bare_ionisation_energy_eV": 5.74, "bare_electron_affinity_eV": 3.76}, "film": {"formula": "YbSi2", "space_group": "P6/mmm", "lattice_lengths_A": [3.996, 3.996, 4.191], "face": "(10-11)", "cells_in_the_ending": 1, "outer_planes_before_relaxing": "Si, Yb at 0.4 Å, Si at 0.9 Å, Si at 2.7 Å", "on_the_relaxed_bare_face": "each element's outermost atom lies at a depth of 0.0 Å for Si and 0.5 Å for Yb", "note": "The lattice lengths are the unstrained crystal's, and the bare levels the strained film's.", "bare_work_function_eV": 4.16}, "fit": "2 cells of YbSi₂(10-11) on 2 of AlAs(110), with [1-210] along [1-10], in 45.4 Å² and 66 atoms; the film is strained by +4.3% and +0.3% in the plane and −0.7% along its normal", "values": {"electron_barrier_eV": 1.19, "hole_barrier_eV": 0.79, "work_of_separation_J_per_m2": 1.29, "shortest_distance_across_A": 2.58, "interface_dipole_eV": -0.79}, "standard_errors": {}, "definitions": {"electron_barrier_eV": "The substrate's conduction edge less the Fermi level.", "hole_barrier_eV": "The Fermi level less the substrate's valence edge.", "work_of_separation_J_per_m2": "The energy to part the interface into two relaxed slabs, with the film still strained.", "shortest_distance_across_A": "The shortest distance between an atom of the substrate and one of the film.", "interface_dipole_eV": "How far joining raises the film's levels against the substrate's, from where a common vacuum level puts them."}, "search": ["the learned potential PET-MAD, with D3's dispersion, relaxed 32 placings, and has a work of separation of 1.14 J/m² for this one", "AlAs ends, before relaxing and in one cell of its face, in AlAs, AlAs at 2.0 Å", "YbSi₂ ends, before relaxing and in one cell of its face, in Si, Yb at 0.4 Å, Si at 0.9 Å, Si at 2.7 Å", "the potential has no spin, and was given Ca in place of Yb"], "other_endings": [], "bonding": "shortest distance across 2.58 Å (Si–Al, the film's atom first); contacts within 1.17 times their covalent radii and 0.7 Å of both atoms' shortest: Si–Al 4.4 per nm² at 2.58 Å, Yb–As 4.4 per nm² at 2.91 Å", "structure": {"cell_A": [[4.007, 0.0, 0.0], [0.0, 11.334, 0.0], [0.0, 0.0, 43.2]], "symbols": "Al As Al As Al As Al As Al As Al As Al As Al As Al As Al As Al As Al As Al As Al As Al As Al As Al As Al As Si Yb Si Si Yb Si Si Yb Si Si Yb Si Si Yb Si Si Yb Si Si Yb Si Si Yb Si Si Yb Si Si Yb Si", "substrate_atoms": 36, "positions_from_the_learned_potential_A": [[4.0, 10.91, 7.2], [2.0, 4.08, 6.52], [2.0, 2.85, 8.64], [4.01, 1.43, 8.75], [0.0, 11.32, 10.76], [2.0, 4.22, 10.72], [2.0, 2.83, 12.74], [0.0, 1.42, 12.74], [0.0, 0.0, 14.74], [2.0, 4.25, 14.74], [2.0, 2.83, 16.75], [0.0, 1.42, 16.75], [3.98, 11.33, 18.74], [2.03, 4.25, 18.74], [1.95, 2.85, 20.75], [3.98, 1.43, 20.74], [0.3, 11.29, 22.66], [1.71, 4.17, 22.76], [4.0, 5.24, 7.2], [2.0, 9.75, 6.52], [2.0, 8.52, 8.64], [4.01, 7.09, 8.75], [0.0, 5.65, 10.76], [2.0, 9.89, 10.72], [2.0, 8.5, 12.74], [0.0, 7.08, 12.74], [0.0, 5.67, 14.74], [2.0, 9.92, 14.74], [2.0, 8.5, 16.75], [0.0, 7.08, 16.75], [0.03, 5.67, 18.75], [1.97, 9.92, 18.74], [2.05, 8.52, 20.75], [0.02, 7.1, 20.74], [3.7, 5.62, 22.66], [2.28, 9.84, 22.77], [3.01, 3.2, 36.68], [1.01, 0.93, 36.28], [1.01, 4.26, 36.02], [3.02, 10.92, 33.85], [3.02, 3.02, 33.56], [1.02, 0.73, 33.3], [1.01, 1.8, 31.23], [3.01, 10.79, 30.86], [3.01, 2.76, 30.49], [0.97, 9.33, 28.32], [0.96, 1.42, 28.11], [2.95, 10.52, 27.94], [2.88, 0.19, 25.85], [0.92, 9.14, 25.24], [0.85, 1.07, 24.94], [1.01, 8.87, 36.68], [3.01, 6.6, 36.28], [3.01, 9.92, 36.02], [1.01, 5.25, 33.85], [1.01, 8.68, 33.56], [3.02, 6.39, 33.3], [3.02, 7.47, 31.23], [1.01, 5.12, 30.86], [1.01, 8.42, 30.49], [3.03, 3.66, 28.32], [3.03, 7.09, 28.1], [1.04, 4.85, 27.94], [1.09, 5.86, 25.85], [3.05, 3.47, 25.24], [3.13, 6.74, 24.94]], "relaxed_positions_A": [[4.0, 10.91, 7.2], [2.0, 4.08, 6.52], [2.0, 2.85, 8.64], [4.01, 1.43, 8.75], [0.0, 11.32, 10.76], [2.0, 4.22, 10.72], [2.0, 2.83, 12.74], [0.0, 1.42, 12.74], [0.0, 0.0, 14.74], [2.0, 4.25, 14.74], [2.0, 2.83, 16.75], [0.0, 1.42, 16.75], [3.99, 11.34, 18.75], [2.02, 4.25, 18.75], [1.96, 2.86, 20.78], [3.99, 1.44, 20.75], [0.27, 11.33, 22.69], [1.75, 4.19, 22.82], [4.0, 5.24, 7.2], [2.0, 9.75, 6.52], [2.0, 8.52, 8.64], [4.01, 7.09, 8.75], [0.0, 5.65, 10.76], [2.0, 9.89, 10.72], [2.0, 8.5, 12.74], [0.0, 7.08, 12.74], [0.0, 5.67, 14.74], [2.0, 9.92, 14.74], [2.0, 8.5, 16.75], [0.0, 7.08, 16.75], [0.02, 5.67, 18.75], [1.98, 9.92, 18.75], [2.04, 8.53, 20.78], [0.02, 7.11, 20.75], [3.73, 5.66, 22.69], [2.26, 9.86, 22.82], [2.99, 2.64, 36.4], [0.99, 0.38, 36.0], [0.99, 3.7, 35.74], [3.0, 10.36, 33.57], [3.0, 2.46, 33.28], [1.0, 0.17, 33.02], [0.99, 1.24, 30.95], [3.0, 10.23, 30.58], [3.0, 2.2, 30.21], [0.96, 9.26, 28.34], [0.94, 1.27, 27.99], [2.95, 10.22, 27.61], [2.88, 0.37, 25.82], [0.94, 9.29, 25.35], [0.86, 1.25, 24.86], [0.99, 8.31, 36.4], [2.99, 6.04, 36.0], [2.99, 9.37, 35.74], [1.0, 4.69, 33.57], [1.0, 8.13, 33.28], [3.0, 5.84, 33.02], [3.0, 6.91, 30.95], [0.99, 4.57, 30.58], [0.99, 7.87, 30.21], [3.03, 3.6, 28.34], [3.05, 6.94, 27.98], [1.04, 4.56, 27.61], [1.11, 6.03, 25.82], [3.05, 3.62, 25.36], [3.13, 6.92, 24.87]], "largest_force_eV_per_A": 0.059}, "notes_on_the_results": {"known_limit": "Against measurements of liquid metals on crystals with a gap, this method's works of separation did worse than predicting no change. They are those of ideal, clean faces, and can be many times the measured ones, above all on diamond, SiC and nitrides. Our DFT code often warns that a k-mesh, which is shifted off Γ, lacks the crystal's symmetry. For 107 bulk crystals with that warning, the HSE06 gaps were within 0.1 eV of VASP's. Its effect on the slabs is untested. "}, "run_times": ["structure search with the learned potential PET-MAD and D3 (66 atoms): 128 s on 16 vCPUs (Intel Xeon).", "r²SCAN+rVV10 potentials and edges of a bulk crystal in our DFT code (2 atoms): 4 s on 16 vCPUs (AMD EPYC).", "HSE06 band edges of a bulk crystal in our DFT code (2 atoms): 6 s on 16 vCPUs (AMD EPYC).", "r²SCAN+rVV10 relaxation of a slab in our DFT code, 2 runs (30 to 66 atoms): 187 to 622 s each on 16 vCPUs (Intel Xeon).", "r²SCAN+rVV10 single point of a slab in our DFT code, 2 runs (30 to 66 atoms): 88 to 474 s each on 16 vCPUs (Intel Xeon).", "r²SCAN+rVV10 relaxation of a slab in our DFT code (36 atoms): 34 s on 16 vCPUs (Intel Xeon).", "r²SCAN+rVV10 single point of a slab in our DFT code (36 atoms): 55 s on 16 vCPUs (Intel Xeon)."]}